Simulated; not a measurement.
{"formula": "Ag3BS3", "space_group": "C2/c", "property": "Bader charges", "method": {"name": "r²SCAN, with Bader's analysis of the density", "program": "our DFT code", "known_error": "In our tests on over 100 crystals, our DFT code's and VASP's mean charges of an element differed by 0.01 e in the median, and by about 0.3 e at most, in perchlorates, where our DFT code's match a calculation with all the electrons."}, "notes": ["Sites are numbered by element in the order of the structure's list, and are given only where an element's atoms differ by 0.05 e or more.", "A Bader charge is not an oxidation state: in a salt it's usually smaller, and in an alloy it also counts how the atoms share the space.", "Our own script averages the atoms' charges, and gives any maximum of the density on a bond between two like atoms of a non-metal or metalloid to those atoms.", "The remaining notes are on the crystal's structure and ground state.", "r²SCAN puts Cu's and Ag's filled d levels too high, so such a compound's gap is typically 0.6 to 1.1 eV too narrow, and can close."], "values": {"mean_charges_e": {"Ag": 0.42, "B": 1.74, "S": -1.0}, "charges_of_unlike_sites_e": {"S1": -0.98, "S2": -1.03, "S3": -0.98}, "mean_basin_volumes_Å3": {"Ag": 19.8, "B": 4.2, "S": 24.2}}, "structure": {"cell": {"a": 11.382, "b": 6.394, "c": 15.301, "beta": 101.56}, "sites": [["Ag", "8f", 0.0756, 0.2477, 0.1404], ["Ag", "8f", 0.0759, 0.1297, 0.9566], ["Ag", "8f", 0.1501, 0.239, 0.7855], ["B", "8f", 0.2312, 0.2294, 0.6258], ["S", "8f", 0.0873, 0.3561, 0.6244], ["S", "8f", 0.129, 0.1402, 0.326], ["S", "8f", 0.2408, 0.037, 0.084]], "relaxed_in": "r²SCAN", "starting_structure": "a guess, made by putting other elements into another crystal's structure, and relaxing or resizing it with learned potentials"}, "ground_state": {"method": "r²SCAN", "program": "our DFT code", "energy_above_hull_meV_per_atom": 0, "magnetic_order": "none"}, "run_times": {"this_property": ["Our DFT code, r²SCAN single point with Bader charges (28 atoms, 72 k-points): 37 s on 16 vCPUs (AMD EPYC)."]}}